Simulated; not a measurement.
{"formula": "Na8As2Po", "space_group": "Immm", "property": "band gap", "method": {"name": "HSE06, without phonons or spin–orbit coupling, but for the values that name the coupling", "program": "dft", "known_error": "In our tests on 27 semiconductors to which it gave under 1 eV, HSE06 missed the measured gap by 0.2 eV on average."}, "notes": ["The change that spin–orbit coupling makes to the gap is from HSE06 made self-consistent with it.", "Coordinates of k are in the reciprocal axes of the conventional cell.", "The remaining notes are on the crystal's structure and ground state.", "Nearly all the compounds of Po from which the hull is built are copies of like elements' compounds, so a missing competing phase is likelier than usual."], "structure": {"cell": {"a": 4.923, "b": 7.455, "c": 14.964}, "sites": [["Na", "4g", 0, 0.3047, 0], ["Na", "4i", 0, 0, 0.1693], ["Na", "8l", 0, 0.2215, 0.3357], ["As", "4j", 0.5, 0, 0.3192], ["Po", "2b", 0, 0.5, 0.5]], "relaxed_in": "r²SCAN+rVV10", "starting_structure": "a guess, made by putting other elements into another crystal's structure, with its cell estimated from like compounds, by learned potentials and a fit to DFT's volumes"}, "values": {"band_gap_eV": 0.69, "gap_type": "indirect", "valence_top_at": "zone-boundary point k = (0, 0, 1)", "conduction_bottom_at": "Γ", "least_direct_gap_eV": 0.74, "least_direct_gap_at": "Γ", "band_gap_with_spin_orbit_eV": 0.66, "gap_type_with_spin_orbit": "direct, or nearly so", "least_direct_gap_with_spin_orbit_eV": 0.66}, "ground_state": {"method": "r²SCAN+rVV10", "program": "dft", "energy_above_hull_meV_per_atom": 17, "band_gap_eV": 0.6, "band_gap_with_spin_orbit_eV": 0.6, "magnetic_order": "none"}, "notes_on_the_results": {"notes": ["The coupling changes the ground state's gap by at most a third, and on average narrows its direct gaps by under a third of the least one, so the bands are taken not to be inverted by it."]}, "run_times": {"this_property": ["HSE06 single point with band energies, 3 runs (11 atoms): from 22 s (16 k-points, bands at 3 k-points) to 50 s (36 k-points, bands at 4 k-points) on 16 vCPUs (Intel Xeon), summing to 1.9 min.", "HSE06+SOC single point (11 atoms, 36 k-points): 3.1 min on 16 vCPUs (Intel Xeon).", "Together these used 81 vCPU-minutes."]}}